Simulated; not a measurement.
{"subject": "Diffusion of Ti along the Σ9 (114)[1-10] symmetric tilt boundary of Mo (bcc)", "series": ["Solutes and the host's own atoms diffusing along the Σ9 (114)[1-10] symmetric tilt boundary of Mo (bcc), in which the moving element changes", "Diffusion of Ti along grain boundaries of Mo (bcc), in which the boundary changes", "Diffusion of Ti along the Σ9 (114)[1-10] symmetric tilt boundary of metals, in which the host changes"], "method": "Plane-wave PAW r²SCAN, at a cutoff of 450 eV, with no spin–orbit coupling, zero-point energy, tunnelling or entropy. The periodic cell has 144 sites and one defect, 8.9 Å from its images. Its size is fixed, as are the atoms at its second boundary, 13.6 Å away. The perfect crystal's cell has 128 sites, and meshes that are about as dense. A learned potential proposed the defect's forms and the hops between them, some of several atoms at once, within about 4.5 Å of the boundary. An optimiser of ours then relaxed on r²SCAN's forces the forms that might be lowest, and the forms and saddles of the lowest routes, aiming at 0.03 eV/Å, on 5 k-points and with a Gaussian smearing of 0.25 eV. Those runs had no spin. It passed by those of the host's hops that the potential, corrected by the case's DFT results, put about 0.3 eV or more under their route's top. Hops in which atoms pass from site to site in a ring round the cell were left out. Each relaxed hop was traced from end to end, in steps that move no atom by more than about 1 Å, so a short one may have no points but its ends and its top. No frequencies were calculated. Each energy is a single point on 24 k-points, with a search for lower electronic states, extrapolated from a smearing of 0.15 eV. There the program solves a few k-points and interpolates to the rest, and the search's trials take a coarser mesh. The other methods are such single points on r²SCAN's deciding structures, on 24 k-points, scaled to their own volume of Mo: PBEsol (330 eV, lengths × 0.9932) and RPBE (330 eV, lengths × 1.008). Lengths, charges and moments are r²SCAN's. A route is a chain of hops that carries Ti on without end, at least partly along the named direction, and its migration barrier is its highest point over that defect's lowest form. A guest and its vacancy or extra atom travel together, within about half the cell's width, so routes on which they part are left out. Each activation energy counts from the lowest state in its own cell, so where the boundary binds the mover it can have a higher one than the crystal and still carry more. An activation energy adds the cost of forming that defect from the lowest state of Ti in the same cell, with the host's atoms taken from or given to the perfect crystal.", "known_errors": "In random cases without a gap, a second search, twice as hard and on another potential, changed the easiest direction's value by 0.03 eV on average (2% of the mean value), and by over 0.1 eV in 4 of 32, and the other direction's by 0.02 eV on average (1% of the mean value), and by over 0.1 eV in 3 of 32. In tests, mostly of metals' grain boundaries, a new search in a cell of about twice the area changed the easiest direction's value by 0.15 eV on average (8% of the mean value), and by over 0.1 eV in 7 of 12, and the other direction's by 0.13 eV on average (6% of the mean value), and by over 0.1 eV in 3 of 11. One ordered boundary or interface at 0 K isn't a real one, which is more disordered and has many routes.", "lab_check": "This sort missed its lab check, of activation energies in metals. Differences between guests in one metal were off by 0.41 eV, or 148% of their measured size. Differences between metals' self-diffusion were off by 0.50 eV, or 54% of their measured size. Most guests' measurements are of the triple product, which includes segregation, and were compared with the route's top over the guest in the perfect crystal. The median of three of our higher-energy boundaries stood for a polycrystal. Each was taken in its easiest direction, though a real polycrystal needs the harder ones too.", "clean_boundary": {"method": "r²SCAN", "crystal": "bcc", "sigma": 9, "disorientation_deg": 38.94, "energy_J_m2": 2.092, "excess_volume_A": 0.28, "work_of_separation_J_m2": 4.62, "roomiest_hole_radius_A": 2.16, "roomiest_hole_radius_in_the_bulk_A": 1.76, "repeat_in_coincidence_cells": 1, "found_by": "A search of 4,079 trials on interatomic potentials, ranked by the learned PET-MAD, varied the grains' slide, the boundary's number of atoms and its repeat, at the crystal's composition. r²SCAN relaxed the lowest candidates, and this is the lowest of those that ended soundly, or the simplest that ties with it."}, "doubts": ["Some of these results are doubtful; see the notes after them."], "in_the_perfect_crystal": [{"defect": "Ti on a site", "searched": {"PET-MAD": {"starts": 5, "forms": 1}, "r²SCAN": {"forms": 1}}, "forms": [{"form": "A", "Ti": {"neighbours_A": {"Mo": [2.74, 2.74, 2.74, 2.74, 2.74, 2.74, 2.74, 2.74, 3.14, 3.14, 3.14, 3.14, 3.14, 3.14]}, "next_atom_beyond_those_A": 4.46, "Voronoi_volume_A3": 15.8, "from_the_nearest_Mo_site_A": 0.0, "Bader_charge_e": 1.2}, "over_the_lowest_form_eV": {"r²SCAN": 0.0}}], "lowest_form_over_the_lowest_state_of_Ti_here_eV": {"r²SCAN": 0.0, "PBEsol": 0.0, "RPBE": 0.0}}, {"defect": "Ti in place of Mo, with one Mo vacancy", "searched": {"PET-MAD": {"starts": 25, "forms": 8, "paths": 19}, "r²SCAN": {"forms": 7, "paths": 3}}, "forms": [{"form": "A", "Ti": {"neighbours_A": {"Mo": [2.74, 2.74, 2.74, 2.74, 2.74, 2.74, 2.75, 2.75, 3.14, 3.14, 3.14, 3.14, 3.15, 3.15]}, "next_atom_beyond_those_A": 4.46, "Voronoi_volume_A3": 15.8, "from_the_nearest_Mo_site_A": 0.0, "Bader_charge_e": 1.21}, "emptiest_Mo_site_before_it_was_emptied": {"neighbours_A": {"Mo": [2.73, 2.73, 2.73, 2.73, 2.73, 2.73, 2.73, 2.73, 3.15, 3.15, 3.15, 3.15, 3.15, 3.15]}, "next_atom_beyond_those_A": 4.46, "Voronoi_volume_A3": 15.6}, "nearest_atom_to_that_site_now_A": 2.71, "Ti_to_that_A": 6.86, "over_the_lowest_form_eV": {"r²SCAN": 0.0}}, {"form": "B", "Ti": {"neighbours_A": {"Mo": [2.74, 2.74, 2.74, 2.74, 2.74, 2.74, 2.74, 2.74, 3.14, 3.14, 3.14, 3.14, 3.17, 3.17]}, "next_atom_beyond_those_A": 4.46, "Voronoi_volume_A3": 15.8, "from_the_nearest_Mo_site_A": 0.0, "Bader_charge_e": 1.19}, "emptiest_Mo_site_before_it_was_emptied": {"neighbours_A": {"Mo": [2.73, 2.73, 2.73, 2.73, 2.73, 2.73, 2.73, 2.73, 3.15, 3.15, 3.15, 3.15, 3.15, 3.15]}, "next_atom_beyond_those_A": 4.46, "Voronoi_volume_A3": 15.6}, "nearest_atom_to_that_site_now_A": 2.71, "Ti_to_that_A": 6.3, "over_the_lowest_form_eV": {"r²SCAN": 0.02}}, {"form": "C", "Ti": {"neighbours_A": {"Mo": [2.74, 2.74, 2.74, 2.74, 2.74, 2.74, 2.75, 2.75, 3.13, 3.13, 3.13, 3.13, 3.15, 3.15]}, "next_atom_beyond_those_A": 4.45, "Voronoi_volume_A3": 15.8, "from_the_nearest_Mo_site_A": 0.01, "Bader_charge_e": 1.21}, "emptiest_Mo_site_before_it_was_emptied": {"neighbours_A": {"Mo": [2.73, 2.73, 2.73, 2.73, 2.73, 2.73, 2.73, 2.73, 3.15, 3.15, 3.15, 3.15, 3.15, 3.15]}, "next_atom_beyond_those_A": 4.46, "Voronoi_volume_A3": 15.6}, "nearest_atom_to_that_site_now_A": 2.7, "Ti_to_that_A": 4.45, "over_the_lowest_form_eV": {"r²SCAN": 0.05}}, {"form": "D", "Ti": {"neighbours_A": {"Mo": [2.72, 2.72, 2.72, 2.76, 2.76, 2.76, 2.82, 3.09, 3.09, 3.09, 3.18, 3.18, 3.18]}, "next_atom_beyond_those_A": 4.36, "Voronoi_volume_A3": 17.5, "from_the_nearest_Mo_site_A": 0.09, "Bader_charge_e": 1.21}, "emptiest_Mo_site_before_it_was_emptied": {"neighbours_A": {"Mo": [2.73, 2.73, 2.73, 2.73, 2.73, 2.73, 2.73, 2.73, 3.15, 3.15, 3.15, 3.15, 3.15, 3.15]}, "next_atom_beyond_those_A": 4.46, "Voronoi_volume_A3": 15.6}, "nearest_atom_to_that_site_now_A": 2.64, "Ti_to_that_A": 2.64, "over_the_lowest_form_eV": {"r²SCAN": 0.14}}], "lowest_form_over_the_lowest_state_of_Ti_here_eV": {"r²SCAN": 3.07, "PBEsol": 2.99, "RPBE": 2.77}, "main_hops": [{"hop": 1, "between_forms": ["D", "D"], "atoms_that_move_A": [["Ti", 2.55]], "Ti_at_the_top": {"neighbours_A": {"Mo": [2.69, 2.69, 2.69, 2.69, 2.69, 2.69]}, "next_atom_beyond_those_A": 3.38, "Voronoi_volume_A3": 19.6, "Bader_charge_e": 1.18}, "top_over_its_two_ends_eV": {"r²SCAN": [1.12, 1.12]}, "top_over_the_lowest_form_eV": {"r²SCAN": 1.26}}, {"hop": 2, "between_forms": ["C", "D"], "atoms_that_move_A": [["Mo", 2.68]], "Mo_at_the_top": {"neighbours_A": {"Mo": [2.65, 2.65, 2.66, 2.69, 2.69, 2.7]}, "next_atom_beyond_those_A": 3.22, "Voronoi_volume_A3": 19.3, "Bader_charge_e": 0.09}, "top_over_its_two_ends_eV": {"r²SCAN": [1.44, 1.35]}, "top_over_the_lowest_form_eV": {"r²SCAN": 1.49}}], "lowest_route_in_any_direction": {"hops_in_a_repeat": 7, "repeat_A": 2.74, "highest_hop": 2, "migration_barrier_eV": {"r²SCAN": 1.49, "PBEsol": 1.4, "RPBE": 1.32}}}, {"defect": "Ti as an interstitial, or on a site beside an interstitial Mo atom", "not_calculated": "The learned potential put this defect's forms, and any routes that it found, over 1 eV above another's."}], "at_the_boundary": [{"defect": "Ti on a site", "searched": {"PET-MAD": {"starts": 28, "forms": 12}, "r²SCAN": {"forms": 1}}, "forms": [{"form": "A", "Ti": {"height_A": 0.12, "neighbours_A": {"Mo": [2.7, 2.95, 3.04, 3.04, 3.05, 3.07, 3.07, 3.09, 3.09, 3.15, 3.15, 3.31, 3.31, 3.34, 3.34, 3.58, 3.64]}, "next_atom_beyond_those_A": 4.45, "Voronoi_volume_A3": 19.7, "from_the_nearest_Mo_site_A": 0.18, "Bader_charge_e": 1.31}, "over_the_lowest_form_eV": {"r²SCAN": 0.0}}], "lowest_form_over_the_lowest_state_of_Ti_here_eV": {"r²SCAN": 0.0, "PBEsol": 0.0, "RPBE": 0.0}}, {"defect": "Ti in place of Mo, with one Mo vacancy", "searched": {"PET-MAD": {"starts": 284, "forms": 276, "paths": 349}, "r²SCAN": {"forms": 21, "paths": 11, "further_tops_looked_at": 7}}, "forms": [{"form": "A", "Ti": {"height_A": 0.11, "neighbours_A": {"Mo": [3.0, 3.03, 3.03, 3.05, 3.06, 3.08, 3.09, 3.11, 3.12, 3.17, 3.19, 3.19, 3.24, 3.24, 3.61, 3.65]}, "next_atom_beyond_those_A": 4.29, "Voronoi_volume_A3": 20.9, "from_the_nearest_Mo_site_A": 0.23, "Bader_charge_e": 1.29}, "emptiest_Mo_site_before_it_was_emptied": {"height_A": 0.08, "neighbours_A": {"Mo": [2.55, 2.6, 2.64, 2.67, 2.67, 2.67, 2.67, 2.96, 2.97, 3.07, 3.07]}, "next_atom_beyond_those_A": 4.21, "Voronoi_volume_A3": 15.1}, "nearest_atom_to_that_site_now_A": 2.18, "Ti_to_that_A": 2.51, "over_the_lowest_form_eV": {"r²SCAN": 0.0}}, {"form": "B", "Ti": {"height_A": 1.21, "neighbours_A": {"Mo": [2.67, 2.67, 2.67, 2.67, 2.69, 2.69, 2.71, 3.01, 3.11, 3.21, 3.21, 3.24, 3.25]}, "next_atom_beyond_those_A": 3.88, "Voronoi_volume_A3": 16.1, "from_the_nearest_Mo_site_A": 0.1, "Bader_charge_e": 1.12}, "emptiest_Mo_site_before_it_was_emptied": {"height_A": 0.08, "neighbours_A": {"Mo": [2.55, 2.6, 2.64, 2.67, 2.67, 2.67, 2.67, 2.96, 2.97, 3.07, 3.07]}, "next_atom_beyond_those_A": 4.21, "Voronoi_volume_A3": 15.1}, "nearest_atom_to_that_site_now_A": 2.15, "Ti_to_that_A": 4.22, "over_the_lowest_form_eV": {"r²SCAN": 0.73}}, {"form": "C", "Ti": {"height_A": 0.11, "neighbours_A": {"Mo": [2.52, 2.54, 2.65, 2.67, 2.71, 2.71, 2.79, 2.93, 2.96, 2.98, 2.99]}, "next_atom_beyond_those_A": 4.19, "Voronoi_volume_A3": 15.0, "from_the_nearest_Mo_site_A": 0.08, "Bader_charge_e": 1.0}, "emptiest_Mo_site_before_it_was_emptied": {"height_A": 0.08, "neighbours_A": {"Mo": [2.55, 2.6, 2.64, 2.67, 2.67, 2.67, 2.67, 2.96, 2.97, 3.07, 3.07]}, "next_atom_beyond_those_A": 4.21, "Voronoi_volume_A3": 15.1}, "nearest_atom_to_that_site_now_A": 2.23, "Ti_to_that_A": 5.15, "over_the_lowest_form_eV": {"r²SCAN": 0.76}}, {"form": "D", "Ti": {"height_A": 1.2, "neighbours_A": {"Mo": [2.67, 2.68, 2.69, 2.69, 2.7, 2.73, 2.73, 2.86, 3.06, 3.13, 3.19, 3.19, 3.28]}, "next_atom_beyond_those_A": 4.13, "Voronoi_volume_A3": 15.9, "from_the_nearest_Mo_site_A": 0.07, "Bader_charge_e": 1.14}, "emptiest_Mo_site_before_it_was_emptied": {"height_A": 1.47, "neighbours_A": {"Mo": [2.63, 2.64, 2.67, 2.67, 2.68, 2.68, 2.73, 2.85, 3.07, 3.17, 3.17, 3.29, 3.29]}, "next_atom_beyond_those_A": 4.32, "Voronoi_volume_A3": 15.7}, "nearest_atom_to_that_site_now_A": 1.66, "Ti_to_that_A": 5.79, "host_atoms_well_off_their_sites": 1, "over_the_lowest_form_eV": {"r²SCAN": 0.8}}, {"form": "E", "Ti": {"height_A": 1.16, "neighbours_A": {"Mo": [2.6, 2.63, 2.67, 2.69, 2.74, 2.81, 2.88, 3.02, 3.09, 3.18, 3.25, 3.29]}, "next_atom_beyond_those_A": 4.11, "Voronoi_volume_A3": 17.1, "from_the_nearest_Mo_site_A": 0.16, "Bader_charge_e": 1.09}, "emptiest_Mo_site_before_it_was_emptied": {"height_A": 0.08, "neighbours_A": {"Mo": [2.55, 2.6, 2.64, 2.67, 2.67, 2.67, 2.67, 2.96, 2.97, 3.07, 3.07]}, "next_atom_beyond_those_A": 4.21, "Voronoi_volume_A3": 15.1}, "nearest_atom_to_that_site_now_A": 2.28, "Ti_to_that_A": 2.52, "over_the_lowest_form_eV": {"r²SCAN": 0.85}}, {"form": "F", "Ti": {"height_A": 0.13, "neighbours_A": {"Mo": [2.62, 2.67, 2.67, 2.73, 2.77, 2.77, 2.78, 2.84, 3.02, 3.02, 3.14]}, "next_atom_beyond_those_A": 3.89, "Voronoi_volume_A3": 16.4, "from_the_nearest_Mo_site_A": 0.27, "Bader_charge_e": 1.08}, "emptiest_Mo_site_before_it_was_emptied": {"height_A": 1.94, "neighbours_A": {"Mo": [2.55, 2.64, 2.66, 2.7, 2.7, 2.79, 3.1, 3.1, 3.13, 3.19, 3.19, 3.21, 3.21]}, "next_atom_beyond_those_A": 4.03, "Voronoi_volume_A3": 16.7}, "nearest_atom_to_that_site_now_A": 1.49, "Ti_to_that_A": 2.28, "host_atoms_well_off_their_sites": 1, "over_the_lowest_form_eV": {"r²SCAN": 0.87}}, {"form": "G", "Ti": {"height_A": 0.07, "neighbours_A": {"Mo": [2.49, 2.54, 2.65, 2.68, 2.76, 2.79, 2.88, 2.98, 3.03, 3.05, 3.16]}, "next_atom_beyond_those_A": 3.83, "Voronoi_volume_A3": 16.2, "from_the_nearest_Mo_site_A": 0.26, "Bader_charge_e": 1.03}, "emptiest_Mo_site_before_it_was_emptied": {"height_A": 1.26, "neighbours_A": {"Mo": [2.64, 2.64, 2.67, 2.67, 2.67, 2.67, 2.73, 3.07, 3.14, 3.19, 3.19, 3.38, 3.38]}, "next_atom_beyond_those_A": 4.15, "Voronoi_volume_A3": 16.3}, "nearest_atom_to_that_site_now_A": 1.48, "Ti_to_that_A": 2.43, "host_atoms_well_off_their_sites": 1, "over_the_lowest_form_eV": {"r²SCAN": 0.9}}], "lowest_form_over_the_lowest_state_of_Ti_here_eV": {"r²SCAN": 1.53, "PBEsol": 1.52, "RPBE": 1.45}, "main_hops": [{"hop": 1, "between_forms": ["G", "E"], "atoms_that_move_A": [["Ti", 2.27], ["Mo", 1.37]], "Ti_at_the_top": {"height_A": 0.6, "neighbours_A": {"Mo": [2.39, 2.51, 2.63, 2.73, 2.8]}, "next_atom_beyond_those_A": 3.07, "Voronoi_volume_A3": 18.1, "Bader_charge_e": 0.99}, "top_over_its_two_ends_eV": {"r²SCAN": [0.73, 0.78]}, "top_over_the_lowest_form_eV": {"r²SCAN": 1.63}}, {"hop": 2, "between_forms": ["one that isn't listed", "one that isn't listed"], "atoms_that_move_A": [["Mo", 2.26]], "Mo_at_the_top": {"height_A": 0.83, "neighbours_A": {"Mo": [2.38, 2.47, 2.61, 2.69, 2.81, 3.01]}, "next_atom_beyond_those_A": 3.16, "Voronoi_volume_A3": 17.6, "Bader_charge_e": -0.1}, "top_over_the_lowest_form_eV": {"r²SCAN": 1.77}}, {"hop": 3, "between_forms": ["D", "B"], "atoms_that_move_A": [["Mo", 2.32], ["Mo", 1.18]], "Mo_at_the_top": {"height_A": 0.82, "neighbours_A": {"Mo": [2.39, 2.47, 2.61, 2.69, 2.84, 3.01]}, "next_atom_beyond_those_A": 3.16, "Voronoi_volume_A3": 17.6, "Bader_charge_e": -0.11}, "top_over_its_two_ends_eV": {"r²SCAN": [0.98, 1.05]}, "top_over_the_lowest_form_eV": {"r²SCAN": 1.78}}, {"hop": 4, "between_forms": ["one that isn't listed", "D"], "atoms_that_move_A": [["Mo", 2.35], ["Mo", 1.24]], "Mo_at_the_top": {"height_A": 0.83, "neighbours_A": {"Mo": [2.39, 2.47, 2.62, 2.66, 2.84, 3.0]}, "next_atom_beyond_those_A": 3.16, "Voronoi_volume_A3": 17.6, "Bader_charge_e": -0.11}, "top_over_the_lowest_form_eV": {"r²SCAN": 1.81}}, {"hop": 5, "between_forms": ["one that isn't listed", "one that isn't listed"], "atoms_that_move_A": [["Mo", 2.32], ["Mo", 1.2]], "Mo_at_the_top": {"height_A": 0.83, "neighbours_A": {"Mo": [2.39, 2.47, 2.62, 2.7, 2.81, 3.0]}, "next_atom_beyond_those_A": 3.15, "Voronoi_volume_A3": 17.7, "Bader_charge_e": -0.11}, "top_over_the_lowest_form_eV": {"r²SCAN": 1.83}}, {"hop": 6, "between_forms": ["C", "F"], "atoms_that_move_A": [["Mo", 2.45], ["Mo", 1.44]], "Mo_at_the_top": {"height_A": 0.61, "neighbours_A": {"Mo": [2.39, 2.47, 2.59, 2.63, 2.87, 3.03]}, "next_atom_beyond_those_A": 3.16, "Voronoi_volume_A3": 17.8, "Bader_charge_e": -0.08}, "top_over_its_two_ends_eV": {"r²SCAN": [1.08, 0.97]}, "top_over_the_lowest_form_eV": {"r²SCAN": 1.84}}, {"hop": 7, "between_forms": ["one that isn't listed", "one that isn't listed"], "atoms_that_move_A": [["Mo", 2.36], ["Mo", 1.28]], "Mo_at_the_top": {"height_A": 0.83, "neighbours_A": {"Mo": [2.38, 2.47, 2.64, 2.67, 2.86, 2.97]}, "next_atom_beyond_those_A": 3.16, "Voronoi_volume_A3": 17.7, "Bader_charge_e": -0.14}, "top_over_the_lowest_form_eV": {"r²SCAN": 1.85}}], "lowest_route_along_[1-10]": {"hops_in_a_repeat": 14, "repeat_A": {"[1-10]": 4.46, "[22-1]": 0.0}, "highest_hop": 3, "migration_barrier_eV": {"r²SCAN": 1.78, "PBEsol": 1.64, "RPBE": 1.73}}, "lowest_route_along_[22-1]": {"hops_in_a_repeat": 23, "repeat_A": {"[1-10]": 2.23, "[22-1]": 4.73}, "highest_hop": 7, "migration_barrier_eV": {"r²SCAN": 1.85, "PBEsol": 1.72, "RPBE": 1.79}}}, {"defect": "Ti as an interstitial, or on a site beside an interstitial Mo atom", "searched": {"PET-MAD": {"starts": 186, "forms": 119, "paths": 1888}, "r²SCAN": {"forms": 14, "paths": 10, "further_tops_looked_at": 60}}, "forms": [{"form": "A", "Ti": {"height_A": 0.11, "neighbours_A": {"Mo": [2.74, 3.05, 3.1, 3.11, 3.11, 3.11, 3.11, 3.13, 3.13, 3.21, 3.22, 3.25, 3.25, 3.36, 3.36, 3.36, 3.36, 3.71, 3.75]}, "next_atom_beyond_those_A": 4.7, "Voronoi_volume_A3": 20.0, "from_the_nearest_Mo_site_A": 0.2, "Bader_charge_e": 1.34}, "Mo_atom_farthest_off_a_site": {"height_A": 0.06, "neighbours_A": {"Mo": [2.41, 2.54, 2.55, 2.56, 2.72, 2.76, 2.78]}, "next_atom_beyond_those_A": 3.24, "Voronoi_volume_A3": 15.9, "from_the_nearest_Mo_site_A": 1.24}, "Ti_to_that_A": 3.25, "host_atoms_well_off_their_sites": 2, "over_the_lowest_form_eV": {"r²SCAN": 0.0}}, {"form": "B", "Ti": {"height_A": 0.1, "neighbours_A": {"Mo": [2.74, 3.07, 3.08, 3.11, 3.11, 3.12, 3.12, 3.12, 3.12, 3.21, 3.22, 3.25, 3.25, 3.34, 3.35, 3.37, 3.37, 3.72, 3.73]}, "next_atom_beyond_those_A": 4.71, "Voronoi_volume_A3": 20.0, "from_the_nearest_Mo_site_A": 0.21, "Bader_charge_e": 1.34}, "Mo_atom_farthest_off_a_site": {"height_A": 0.13, "neighbours_A": {"Mo": [2.41, 2.53, 2.55, 2.57, 2.74, 2.74, 2.78]}, "next_atom_beyond_those_A": 3.25, "Voronoi_volume_A3": 15.9, "from_the_nearest_Mo_site_A": 1.23}, "Ti_to_that_A": 3.25, "host_atoms_well_off_their_sites": 2, "over_the_lowest_form_eV": {"r²SCAN": 0.02}}, {"form": "C", "Ti": {"height_A": 0.1, "neighbours_A": {"Mo": [2.73, 3.06, 3.1, 3.1, 3.11, 3.11, 3.12, 3.12, 3.13, 3.21, 3.22, 3.25, 3.26, 3.33, 3.35, 3.36, 3.37, 3.71, 3.74]}, "next_atom_beyond_those_A": 4.71, "Voronoi_volume_A3": 20.0, "from_the_nearest_Mo_site_A": 0.2, "Bader_charge_e": 1.34}, "Mo_atom_farthest_off_a_site": {"height_A": 0.02, "neighbours_A": {"Mo": [2.41, 2.52, 2.55, 2.59, 2.72, 2.77, 2.78]}, "next_atom_beyond_those_A": 3.23, "Voronoi_volume_A3": 15.9, "from_the_nearest_Mo_site_A": 1.23}, "Ti_to_that_A": 3.26, "host_atoms_well_off_their_sites": 2, "over_the_lowest_form_eV": {"r²SCAN": 0.03}}, {"form": "D", "Ti": {"height_A": 0.34, "neighbours_A": {"Mo": [2.72, 2.74, 2.82, 2.82, 2.98, 3.06, 3.07, 3.1, 3.18, 3.19, 3.2, 3.27, 3.29, 3.42, 3.47, 3.53]}, "next_atom_beyond_those_A": 3.93, "Voronoi_volume_A3": 18.8, "from_the_nearest_Mo_site_A": 0.15, "Bader_charge_e": 1.27}, "Mo_atom_farthest_off_a_site": {"height_A": 0.54, "neighbours_A": {"Mo": [2.37, 2.51, 2.53, 2.68, 2.9, 2.93, 2.98, 3.02, 3.03, 3.1], "Ti": [2.74]}, "next_atom_beyond_those_A": 3.61, "Voronoi_volume_A3": 15.4, "from_the_nearest_Mo_site_A": 1.34}, "Ti_to_that_A": 2.74, "host_atoms_well_off_their_sites": 2, "over_the_lowest_form_eV": {"r²SCAN": 0.33}}, {"form": "E", "Ti": {"height_A": 1.58, "neighbours_A": {"Mo": [2.46, 2.6, 2.69, 2.69, 2.74, 2.74, 2.75, 2.85, 2.95, 3.02, 3.11, 3.11]}, "next_atom_beyond_those_A": 3.4, "Voronoi_volume_A3": 15.0, "from_the_nearest_Mo_site_A": 0.15, "Bader_charge_e": 1.13}, "Mo_atom_farthest_off_a_site": {"height_A": 0.44, "neighbours_A": {"Mo": [2.38, 2.54, 2.65, 2.66, 2.83, 2.94, 2.98, 2.98, 3.13, 3.13], "Ti": [2.46]}, "next_atom_beyond_those_A": 3.73, "Voronoi_volume_A3": 15.2, "from_the_nearest_Mo_site_A": 1.45}, "Ti_to_that_A": 2.46, "host_atoms_well_off_their_sites": 2, "over_the_lowest_form_eV": {"r²SCAN": 0.63}}, {"form": "F", "Ti": {"height_A": 0.63, "neighbours_A": {"Mo": [2.33, 2.54, 2.55, 2.75, 2.75, 2.95, 2.95, 2.95, 2.97, 2.98, 3.1]}, "next_atom_beyond_those_A": 3.5, "Voronoi_volume_A3": 15.5, "from_the_nearest_Mo_site_A": 1.27, "Bader_charge_e": 0.98}, "Mo_atom_farthest_off_a_site": {"height_A": 1.17, "neighbours_A": {"Mo": [2.46, 2.47, 2.64, 2.64, 2.67, 2.67], "Ti": [2.54]}, "next_atom_beyond_those_A": 2.97, "Voronoi_volume_A3": 14.9, "from_the_nearest_Mo_site_A": 1.38}, "Ti_to_that_A": 2.54, "host_atoms_well_off_their_sites": 1, "over_the_lowest_form_eV": {"r²SCAN": 0.72}}, {"form": "G", "Ti": {"height_A": 0.81, "neighbours_A": {"Mo": [2.31, 2.53, 2.54, 2.75, 2.75, 2.94, 2.95, 2.95, 2.99, 3.0, 3.09]}, "next_atom_beyond_those_A": 3.52, "Voronoi_volume_A3": 15.4, "from_the_nearest_Mo_site_A": 1.39, "Bader_charge_e": 0.97}, "host_atoms_well_off_their_sites": 2, "over_the_lowest_form_eV": {"r²SCAN": 0.84}}], "lowest_form_over_the_lowest_state_of_Ti_here_eV": {"r²SCAN": 1.49, "PBEsol": 1.39, "RPBE": 1.3}, "main_hops": [{"hop": 1, "between_forms": ["F", "D"], "atoms_that_move_A": [["Mo", 2.53], ["Ti", 2.46], ["Mo", 1.39], ["Mo", 1.33]], "Ti_at_the_top": {"height_A": 0.07, "neighbours_A": {"Mo": [2.36, 2.41, 2.44, 2.57, 2.63, 2.71, 2.79, 2.83]}, "next_atom_beyond_those_A": 3.27, "Voronoi_volume_A3": 14.5, "Bader_charge_e": 0.83}, "top_over_its_two_ends_eV": {"r²SCAN": [0.46, 0.85]}, "top_over_the_lowest_form_eV": {"r²SCAN": 1.18}}, {"hop": 2, "between_forms": ["one that isn't listed", "one that isn't listed"], "atoms_that_move_A": [["Ti", 1.53], ["Mo", 1.49]], "Ti_at_the_top": {"height_A": 0.77, "neighbours_A": {"Mo": [2.32, 2.47]}, "next_atom_beyond_those_A": 2.75, "Voronoi_volume_A3": 16.3, "Bader_charge_e": 1.08}, "top_over_the_lowest_form_eV": {"r²SCAN": 1.51}}, {"hop": 3, "between_forms": ["E", "G"], "atoms_that_move_A": [["Mo", 1.82], ["Mo", 1.71], ["Mo", 1.66], ["Ti", 1.53]], "Ti_at_the_top": {"height_A": 1.53, "neighbours_A": {"Mo": [2.68, 2.69, 2.69, 2.7, 2.71, 2.72, 2.73, 2.74, 3.06, 3.15, 3.16, 3.19, 3.31, 3.31]}, "next_atom_beyond_those_A": 4.34, "Voronoi_volume_A3": 15.6, "Bader_charge_e": 1.13}, "top_over_its_two_ends_eV": {"r²SCAN": [0.89, 0.68]}, "top_over_the_lowest_form_eV": {"r²SCAN": 1.52}}], "lowest_route_along_[1-10]": {"hops_in_a_repeat": 4, "repeat_A": {"[1-10]": 4.46, "[22-1]": 0.0}, "highest_hop": 1, "migration_barrier_eV": {"r²SCAN": 1.18, "PBEsol": 1.1, "RPBE": 1.24}}, "lowest_route_along_[22-1]": {"hops_in_a_repeat": 4, "repeat_A": {"[1-10]": 2.23, "[22-1]": 4.73}, "highest_hop": 3, "migration_barrier_eV": {"r²SCAN": 1.52, "PBEsol": 1.5, "RPBE": 1.56}}}], "result": {"in the perfect crystal": {"carried_in_r²SCAN_by": "Ti in place of Mo, with one Mo vacancy", "activation_energy_eV": {"r²SCAN": 4.56, "PBEsol": 4.38, "RPBE": 4.09}}, "along [1-10]": {"carried_in_r²SCAN_by": "Ti as an interstitial, or on a site beside an interstitial Mo atom", "activation_energy_eV": {"r²SCAN": 2.67, "PBEsol": 2.5, "RPBE": 2.54}}, "along [22-1]": {"carried_in_r²SCAN_by": "Ti as an interstitial, or on a site beside an interstitial Mo atom", "activation_energy_eV": {"r²SCAN": 3.01, "PBEsol": 2.89, "RPBE": 2.86}}, "segregation_energy_eV_negative_if_bound": {"r²SCAN": -0.25, "PBEsol": -0.2, "RPBE": -0.26}, "easiest_top_over_the_lowest_state_in_the_perfect_crystal_eV": {"r²SCAN": 2.42, "PBEsol": 2.29, "RPBE": 2.28}, "easiest_direction_less_the_perfect_crystal_eV": {"r²SCAN": -1.89, "PBEsol": -1.89, "RPBE": -1.55}, "agreement": "The methods agree on the sign. In r²SCAN, PBEsol and RPBE the activation energy is lower along the boundary. They span 0.34 eV, or 18% of the largest.", "with_the_segregation_energy_counted": {"about": "That difference plus the segregation energy is the change in the activation energy of the flux of Ti, while it's dilute and in equilibrium with the perfect crystal. A strongly bound one soon fills its sites, and then gains less.", "easiest_direction_less_the_perfect_crystal_eV": {"r²SCAN": -2.14, "PBEsol": -2.09, "RPBE": -1.81}, "agreement": "The methods agree on the sign. In r²SCAN, PBEsol and RPBE that flux has a lower activation energy along the boundary. They span 0.33 eV, or 15% of the largest."}, "log10_rates": {"about": "The common logarithm of (kT/h) exp(−E/kT), per second, with that activation energy as E. The prefactor is assumed, and entropies and correlation are left out, so it may be off by a few powers of ten.", "at_100_C": {"easiest direction": {"r²SCAN": -23.2, "PBEsol": -20.9, "RPBE": -21.4, "spread": 2.3}, "perfect crystal": {"r²SCAN": -48.7, "PBEsol": -46.3, "RPBE": -42.3, "spread": 6.4}}, "at_400_C": {"easiest direction": {"r²SCAN": -6.8, "PBEsol": -5.6, "RPBE": -5.9, "spread": 1.2}, "perfect crystal": {"r²SCAN": -21.0, "PBEsol": -19.6, "RPBE": -17.5, "spread": 3.5}}}}, "structures": {"of": "Ti as an interstitial, or on a site beside an interstitial Mo atom, at the boundary, relaxed in r²SCAN", "cell_A": [[8.9117, 0.0, 0.0], [0.0, 9.4523, 0.0], [0.0, 0.0, 27.2938]], "boundary_at_z_A": 13.65, "symbols": "Mo Mo Mo Mo Mo Mo Mo Mo Mo Mo Mo Mo Mo Mo Mo Mo Mo Mo Mo Mo Mo Mo Mo Mo Mo Mo Mo Mo Mo Mo Mo Mo Mo Mo Mo Mo Mo Mo Mo Mo Mo Mo Mo Mo Mo Mo Mo Mo Mo Mo Mo Mo Mo Mo Mo Mo Mo Mo Mo Mo Mo Mo Mo Mo Mo Mo Mo Mo Mo Mo Mo Mo Mo Mo Mo Mo Mo Mo Mo Mo Mo Mo Mo Mo Mo Mo Mo Mo Mo Mo Mo Mo Mo Mo Mo Mo Mo Mo Mo Mo Mo Mo Mo Mo Mo Mo Mo Mo Mo Mo Mo Mo Mo Mo Mo Mo Mo Mo Mo Mo Mo Mo Mo Mo Mo Mo Mo Mo Mo Mo Mo Mo Mo Mo Mo Mo Mo Mo Mo Mo Mo Mo Mo Mo Ti", "lowest_form_A": [[1.11, 3.7, 0.08], [1.11, 1.07, 0.3], [-1.11, 3.19, 1.47], [3.34, 0.53, 25.36], [-1.11, 3.08, 26.03], [5.57, 3.7, 0.08], [5.57, 1.07, 0.3], [3.34, 3.19, 1.47], [7.8, 0.53, 25.36], [3.34, 3.08, 26.03], [3.34, 8.43, 0.08], [3.34, 5.8, 0.3], [1.11, 7.92, 1.47], [5.57, 5.26, 25.36], [1.11, 7.8, 26.03], [7.8, 8.43, 0.08], [7.8, 5.8, 0.3], [5.57, 7.92, 1.47], [10.03, 5.26, 25.36], [5.57, 7.8, 26.03], [3.34, 0.62, 2.08], [1.12, 2.65, 2.84], [1.12, 0.06, 3.54], [3.34, 2.12, 4.32], [1.12, 4.25, 5.02], [1.12, 1.61, 5.78], [-1.11, 3.72, 6.49], [3.35, 1.08, 7.28], [1.12, 3.18, 7.96], [1.12, 0.56, 8.72], [-1.11, 2.65, 9.44], [3.36, -0.0, 10.21], [1.12, 2.12, 10.92], [-1.01, 4.22, 11.53], [3.28, 1.5, 12.31], [1.12, 0.89, 13.71], [3.28, 1.49, 15.18], [-1.02, 4.16, 15.94], [1.11, 2.06, 16.56], [1.11, 4.68, 17.3], [-1.12, 2.58, 18.06], [1.11, 0.47, 18.75], [1.11, 3.09, 19.52], [3.35, 0.99, 20.21], [-1.12, 3.63, 21.01], [1.11, 1.52, 21.71], [1.11, 4.14, 22.46], [3.34, 2.02, 23.17], [-1.11, 4.68, 23.96], [1.11, 2.56, 24.66], [7.8, 0.62, 2.08], [5.57, 2.65, 2.85], [5.57, 0.05, 3.54], [7.8, 2.12, 4.32], [5.57, 4.24, 5.02], [5.57, 1.61, 5.79], [3.34, 3.72, 6.49], [7.8, 1.07, 7.28], [5.57, 3.19, 7.99], [5.57, 0.56, 8.76], [3.34, 2.65, 9.44], [7.79, 0.0, 10.21], [5.57, 2.15, 11.0], [3.24, 4.22, 11.54], [7.86, 1.5, 12.31], [5.57, 1.06, 13.72], [4.36, 3.56, 13.72], [7.86, 1.49, 15.18], [3.24, 4.16, 15.94], [5.57, 2.09, 16.48], [5.57, 4.66, 17.26], [3.34, 2.57, 18.06], [5.57, 0.47, 18.72], [5.57, 3.1, 19.49], [7.79, 0.99, 20.21], [3.34, 3.63, 21.01], [5.57, 1.52, 21.7], [5.57, 4.14, 22.45], [7.8, 2.02, 23.17], [3.34, 4.68, 23.96], [5.57, 2.56, 24.66], [5.57, 5.35, 2.07], [3.34, 7.38, 2.84], [3.34, 4.78, 3.54], [5.57, 6.84, 4.33], [3.34, 8.97, 5.02], [3.35, 6.34, 5.77], [1.12, 8.45, 6.49], [5.57, 5.8, 7.28], [3.35, 7.91, 7.99], [3.35, 5.29, 8.71], [1.12, 7.41, 9.43], [5.57, 4.74, 10.25], [3.35, 6.88, 10.95], [1.12, 8.88, 11.63], [5.57, 6.31, 12.36], [3.27, 5.87, 13.74], [3.37, 8.4, 14.02], [5.57, 6.21, 15.13], [1.11, 8.82, 15.83], [3.35, 6.8, 16.56], [3.35, 9.38, 17.26], [1.11, 7.33, 18.06], [3.34, 5.21, 18.79], [3.34, 7.83, 19.5], [5.57, 5.72, 20.21], [1.11, 8.36, 21.0], [3.34, 6.25, 21.72], [3.34, 8.87, 22.45], [5.57, 6.75, 23.17], [1.11, 9.41, 23.96], [3.34, 7.28, 24.67], [10.03, 5.35, 2.07], [7.8, 7.38, 2.84], [7.8, 4.78, 3.54], [10.03, 6.85, 4.32], [7.8, 8.97, 5.02], [7.8, 6.34, 5.77], [5.57, 8.44, 6.5], [10.03, 5.81, 7.26], [7.79, 7.91, 7.99], [7.8, 5.29, 8.71], [5.57, 7.4, 9.47], [10.03, 4.76, 10.19], [7.8, 6.88, 10.95], [5.57, 8.89, 11.72], [10.03, 6.39, 12.33], [7.87, 5.87, 13.74], [7.76, 8.4, 14.02], [10.02, 6.32, 15.17], [5.57, 8.83, 15.74], [7.79, 6.8, 16.56], [7.78, 9.38, 17.26], [5.57, 7.32, 18.02], [7.8, 5.21, 18.79], [7.79, 7.83, 19.5], [10.02, 5.72, 20.23], [5.57, 8.36, 20.99], [7.8, 6.25, 21.72], [7.8, 8.87, 22.45], [10.03, 6.75, 23.17], [5.57, 9.41, 23.95], [7.8, 7.28, 24.67], [-2.13, 3.56, 13.71], [1.11, 3.62, 13.75]], "top_of_the_easiest_route_A": [[1.11, 3.7, 0.08], [1.11, 1.07, 0.3], [-1.11, 3.19, 1.47], [3.34, 0.53, 25.36], [-1.11, 3.08, 26.03], [5.57, 3.7, 0.08], [5.57, 1.07, 0.3], [3.34, 3.19, 1.47], [7.8, 0.53, 25.36], [3.34, 3.08, 26.03], [3.34, 8.43, 0.08], [3.34, 5.8, 0.3], [1.11, 7.92, 1.47], [5.57, 5.26, 25.36], [1.11, 7.8, 26.03], [7.8, 8.43, 0.08], [7.8, 5.8, 0.3], [5.57, 7.92, 1.47], [10.03, 5.26, 25.36], [5.57, 7.8, 26.03], [3.34, 0.62, 2.08], [1.12, 2.66, 2.85], [1.12, 0.06, 3.54], [3.34, 2.12, 4.33], [1.12, 4.25, 5.03], [1.12, 1.62, 5.78], [-1.11, 3.72, 6.5], [3.35, 1.09, 7.29], [1.12, 3.19, 7.98], [1.14, 0.56, 8.74], [-1.11, 2.65, 9.44], [3.35, 0.03, 10.24], [1.13, 2.14, 10.94], [-1.05, 4.26, 11.49], [3.34, 1.66, 12.38], [1.1, 1.08, 13.73], [1.22, 3.68, 14.12], [3.33, 1.53, 15.14], [-1.1, 4.18, 15.92], [1.13, 2.07, 16.58], [1.11, 4.68, 17.28], [-1.12, 2.58, 18.05], [1.12, 0.46, 18.74], [1.11, 3.1, 19.51], [3.34, 0.99, 20.21], [-1.12, 3.63, 21.0], [1.11, 1.52, 21.7], [1.11, 4.14, 22.45], [3.34, 2.02, 23.17], [-1.11, 4.68, 23.95], [1.11, 2.56, 24.66], [7.8, 0.62, 2.08], [5.57, 2.66, 2.85], [5.57, 0.06, 3.54], [7.8, 2.12, 4.32], [5.57, 4.25, 5.03], [5.57, 1.62, 5.79], [3.35, 3.72, 6.5], [7.8, 1.08, 7.26], [5.57, 3.19, 8.0], [5.56, 0.57, 8.74], [3.34, 2.69, 9.47], [7.8, -0.03, 10.12], [5.58, 2.15, 11.0], [3.3, 4.23, 11.64], [7.83, 1.19, 12.2], [5.55, 1.0, 13.74], [4.98, 3.78, 13.9], [7.83, 1.39, 15.24], [3.29, 4.15, 15.84], [5.57, 2.08, 16.52], [5.55, 4.68, 17.26], [3.34, 2.58, 18.04], [5.56, 0.48, 18.73], [5.57, 3.1, 19.5], [7.8, 0.98, 20.21], [3.34, 3.63, 21.0], [5.57, 1.52, 21.7], [5.57, 4.14, 22.45], [7.8, 2.02, 23.17], [3.34, 4.68, 23.95], [5.57, 2.56, 24.66], [5.57, 5.35, 2.08], [3.34, 7.38, 2.84], [3.34, 4.78, 3.54], [5.57, 6.85, 4.33], [3.34, 8.98, 5.03], [3.35, 6.34, 5.78], [1.12, 8.45, 6.49], [5.57, 5.8, 7.29], [3.34, 7.92, 8.0], [3.35, 5.3, 8.73], [1.12, 7.41, 9.46], [5.56, 4.76, 10.25], [3.34, 6.88, 10.96], [1.18, 8.9, 11.69], [5.56, 6.38, 12.36], [3.3, 5.82, 13.72], [3.34, 8.43, 13.96], [5.56, 6.29, 15.14], [1.13, 8.82, 15.75], [3.33, 6.8, 16.54], [3.34, 9.39, 17.25], [1.11, 7.32, 18.04], [3.34, 5.21, 18.76], [3.34, 7.83, 19.5], [5.56, 5.71, 20.21], [1.12, 8.36, 21.0], [3.34, 6.25, 21.71], [3.34, 8.87, 22.45], [5.57, 6.75, 23.17], [1.11, 9.41, 23.95], [3.34, 7.28, 24.66], [10.03, 5.35, 2.08], [7.8, 7.38, 2.84], [7.8, 4.78, 3.54], [10.03, 6.85, 4.33], [7.8, 8.97, 5.02], [7.8, 6.34, 5.78], [5.57, 8.45, 6.5], [10.03, 5.81, 7.28], [7.8, 7.91, 7.96], [7.8, 5.3, 8.72], [5.56, 7.41, 9.46], [10.05, 4.78, 10.21], [7.8, 6.92, 10.97], [5.52, 8.9, 11.68], [10.0, 6.37, 12.36], [7.77, 5.75, 13.74], [7.79, 8.29, 14.07], [9.99, 6.28, 15.14], [5.56, 8.82, 15.78], [7.79, 6.81, 16.56], [7.8, 9.36, 17.27], [5.57, 7.32, 18.04], [7.79, 5.2, 18.76], [7.79, 7.82, 19.51], [10.03, 5.72, 20.22], [5.57, 8.36, 21.0], [7.8, 6.25, 21.71], [7.8, 8.87, 22.45], [10.02, 6.75, 23.17], [5.57, 9.41, 23.95], [7.8, 7.28, 24.66], [-1.49, 3.07, 13.57]]}, "notes_on_the_results": {"doubts": ["For Ti as an interstitial, or on a site beside an interstitial Mo atom, at the boundary: its highest hop along [1-10] moves 4 atoms at once, by 7.7 Å in all, in a cell only 8.9 Å wide, so its barrier may depend on that width.", "For Ti as an interstitial, or on a site beside an interstitial Mo atom, at the boundary: its highest hop along [22-1] moves 4 atoms at once, by 6.7 Å in all, in a cell only 8.9 Å wide, so its barrier may depend on that width."]}, "run_times": ["search for forms and paths on the learned potential PET-MAD, 34 runs (127 to 145 atoms): 3 to 3,904 s each on 8 vCPUs (AMD EPYC, AMD EPYC 9755, Intel Xeon).", "search for forms and paths on the learned potential PET-MAD, 3 runs (143 to 145 atoms): 56 to 4,028 s each on 16 vCPUs (AMD EPYC 9755, Intel Xeon).", "r²SCAN relaxations of forms, paths and saddles in the DFT code, 45 runs (127 to 145 atoms): 226 to 4,294 s each on 8 vCPUs (AMD EPYC, AMD EPYC 9755, Intel Xeon).", "r²SCAN single point, with a search for lower electronic states, in the DFT code, 26 runs (127 to 145 atoms): 36 to 64 s each on one H100.", "PBEsol stresses of the perfect crystal, for its lattice, in the DFT code (1 atoms): 5 s on 16 vCPUs (AMD EPYC).", "PBEsol single point, with a search for lower electronic states, in the DFT code, 12 runs (143 to 145 atoms): 22 to 29 s each on one H100.", "RPBE stresses of the perfect crystal, for its lattice, in the DFT code (1 atoms): 4 s on 16 vCPUs (AMD EPYC).", "RPBE single point, with a search for lower electronic states, in the DFT code, 12 runs (143 to 145 atoms): 23 to 35 s each on one H100.", "r²SCAN relaxations of forms, paths and saddles in the DFT code, in which at least one calculation stopped for want of memory, 29 runs: 431 to 2,729 s each on 8 vCPUs (AMD EPYC, AMD EPYC 9755, Intel Xeon, Intel Xeon 6975P-C).", "r²SCAN relaxations of forms, paths and saddles in the DFT code, 29 runs (143 to 145 atoms): 456 to 2,417 s each on 16 vCPUs (AMD EPYC, AMD EPYC 9755, Intel Xeon, Intel Xeon 6975P-C, Intel Xeon Platinum 8488C).", "r²SCAN relaxations of forms, paths and saddles in the DFT code, 30 runs (145 atoms): 13 to 83 s each on one H100.", "force constants on the learned potential PET-MAD, from which DFT's optimiser starts, 9 runs (145 atoms): 39 to 82 s each on 8 vCPUs (AMD EPYC 9755).", "r²SCAN single point, with a search for lower electronic states, in the DFT code, 7 runs (127 to 144 atoms): 33 to 53 s each on one H200.", "PBEsol single point, with a search for lower electronic states, in the DFT code (128 atoms): 35 s on one H200.", "RPBE single point, with a search for lower electronic states, in the DFT code (128 atoms): 23 s on one H200.", "PBEsol single point, with a search for lower electronic states, in the DFT code, 4 runs (127 to 128 atoms): 105 to 200 s each on 16 vCPUs (AMD EPYC).", "RPBE single point, with a search for lower electronic states, in the DFT code, 4 runs (127 to 128 atoms): 136 to 144 s each on 16 vCPUs (AMD EPYC).", "r²SCAN single point, with a search for lower electronic states, in the DFT code (128 atoms): 265 s on 16 vCPUs (AMD EPYC)."]}